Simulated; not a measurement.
{"reaction": "Mo(N(CH3)2)4 + SiH2I2 → Mo(N(CH3)2)3I + SiH2IN(CH3)2", "what": "Exchange of ligands in the gas: N(CH3)2 on Mo changes places with I on the Si of SiH2I2.", "about": "One reaction of two uncharged molecules in the gas. The first is a precursor for atomic layer or chemical vapour deposition, a fragment of one or the product of its earlier exchanges, and the other a co-reactant, etchant, by-product or radical that it may meet. Such reactions run where doses overlap, and are only analogues of those on a surface. The reaction was listed by rule, so the same pair may react faster in another way, and its molecules may never have been made. Each is taken as a monomer, though some, such as BH3 and many of Al's, dimerise. Formulas show which atoms are joined, and no multiple bonds.", "method": {"program": "PySCF 2.15.1, in Gaussian basis sets with density fitting. Elements beyond Kr have scalar-relativistic core potentials, and lighter ones no relativity.", "search": "The learned potential OrbMol-v2 searched each molecule's shapes, conformers and spins. It sought the path from random guesses with the bonds half made, and by drawing the free molecules together, and followed each saddle down on both sides. Isomers of one complex are taken to interconvert freely.", "structures": "The lowest few forms of each molecule and the lowest path's saddles were relaxed in ωB97X-D3(BJ), in def2-TZVP with def2-SVP on C and H. So were that path's intermediates, and the reactants' complex and the deepest one where the potential binds them by over 34 kJ/mol, in one whole spin. That functional also gave the harmonic vibrations (by finite differences), the dipoles, the Mayer bond orders and the Hirshfeld charges, whose free atoms are spherical, spin-restricted Hartree–Fock ones. A structure that is marked as repeated is ωB97X-V's instead, as are its vibrations.", "energies": "Single points on those structures in def2-TZVPD, with no counterpoise correction. ωB97M-V is the main method, and each molecule has the spin that is lowest in it. Open shells are unrestricted, and so is a singlet saddle, pair's complex or molecule with a partly filled d shell, where ωB97X-D3(BJ) finds that lower. Those states were tested for stability only in that functional, from which the others start. The d⁰ molecules of Cr, Ru and Os were tested too, unless a doubt says otherwise, but are taken as open shells only where all four functionals prefer that by 8 kJ/mol or more, since exact exchange favours it. Other singlet molecules are restricted and untested. r²SCAN has no exact exchange, and usually puts barriers too low. Spin–orbit coupling is left out, but for the levels of free O, OH and halogen atoms, which are from separate first-order PBE0 runs in our DFT code.", "thermal_terms": "Ideal gases at 1 bar, of rigid rotors with unscaled harmonic vibrations, each in one conformer. The entropy of modes under about 100 cm⁻¹ is damped by Grimme's formula. All the methods share these terms.", "rates": "Transition-state theory from the free reactants over each saddle, with Eckart's tunnelling. That is in series with their meeting, as hard spheres 5 Å across, and with the products' parting, by detailed balance with such a meeting (or for a single product, with its falling apart at kT/h). They're forward rates, in the limit of high pressure, with any complex in a steady state. An error of 10 kJ/mol changes one eightfold at 300 °C. The shared entropies' error can be tenfold too, and isn't in the spread."}, "known_errors": ["Against measurements on small molecules, ωB97M-V missed three of our five marks. Its reaction enthalpies are off by 7 kJ/mol on average (8%) in 27 cases with no transition metal, which passed, and by 20 (24%) in 14 with one, which missed. Its 16 rates of abstraction are off threefold on average, which passed. Its 12 other rates are off twentyfold, and their changes between like cases by 106%, which missed. The worst are its only two of transition metals: Ti(NMe2)4 with NH3 is ten million times too slow, for no known reason, and Fe(CO)4 with H2, which changes spin, 20,000 times too fast. Its 20 activation energies are off by 7 kJ/mol (42%), which missed. In that order CCSD(T), which lacks that Ti case, is off by 6%, 16%, elevenfold, eightfold and 21%. Four more cases have no calculated rate. Nearly all the rates are of silanes and germanes, and none is of Mo, W, Ru, Rh or Ir, nor of an exchange between centres, a silylation, an addition to an oxo or a transfer of O.", "In 47 random cases with a rate, most of them small, a separate search from other random starts gave one over ten times higher in 1 (2%), by 300,000 times, and over ten times lower in 2.", "DFT refines only the potential's lowest saddle for a stage, unless that fails. "], "molecules": {"Mo(N(CH3)2)4": {"spin": "singlet", "reacting_bonds": ["Mo–N 1.93 Å, order 0.96"], "charges_e": ["Mo +0.64"], "dipole_D": 0.0, "symmetry_number": 4}, "SiH2I2": {"spin": "singlet", "reacting_bonds": ["Si–I 2.41 Å, order 1.18"], "charges_e": ["Si +0.24"], "dipole_D": 0.84, "symmetry_number": 2}, "Mo(N(CH3)2)3I": {"spin": "singlet", "other_spins_over_it_kJ_mol": {"triplet": {"ωB97M-V": 15.3, "PW6B95-D3(BJ)": 15.7, "PBE0-D3(BJ)": 8.0, "r²SCAN-D4": 3.0}}, "reacting_bonds": ["Mo–I 2.64 Å, order 1.00"], "charges_e": ["Mo +0.56"], "dipole_D": 4.37, "symmetry_number": 1}, "SiH2IN(CH3)2": {"spin": "singlet", "reacting_bonds": ["Si–N 1.70 Å, order 1.20"], "charges_e": ["Si +0.32"], "dipole_D": 2.3, "symmetry_number": 1}}, "reaction_enthalpy_at_298_K_kJ_mol": {"ωB97M-V": -68.9, "PW6B95-D3(BJ)": -69.2, "PBE0-D3(BJ)": -65.8, "r²SCAN-D4": -66.4, "range": "3.4 kJ/mol, 5% of their mean size", "signs": "agree"}, "of_which_zero_point_kJ_mol": 4.8, "reaction_entropy_at_298_K_J_mol_K": 22.1, "ωB97M-V_reaction_free_energy_at_1_bar_kJ_mol": {"100 °C": -76.9, "200 °C": -78.7, "300 °C": -80.4, "400 °C": -82.0}, "paths": [{"whole_spin": "singlet", "tries": 420, "path": "The lowest found. A lower one may exist.", "stages": [{"no_saddle_in_DFT": "The potential has one between the reactants' complex and an intermediate with both the old and the new bonds. DFT converged no saddle from it.", "electronic_energy_of_the_potentials_saddle_over_the_free_reactants_kJ_mol": {"ωB97M-V": -10.4, "PW6B95-D3(BJ)": -16.0, "PBE0-D3(BJ)": -9.4, "r²SCAN-D4": -1.1, "range": "14.9 kJ/mol, 162% of their mean size", "signs": "too near zero to tell"}}, {"saddle_between": "an intermediate with both the old and the new bonds and the products' complex, by descents in DFT", "imaginary_mode_cm-1": "72i", "enthalpy_over_the_free_reactants_at_298_K_kJ_mol": {"ωB97M-V": 7.5, "PW6B95-D3(BJ)": -2.4, "PBE0-D3(BJ)": 10.5, "r²SCAN-D4": 20.9, "range": "23.3 kJ/mol, 226% of their mean size", "signs": "differ"}, "of_which_zero_point_kJ_mol": 17.5, "entropy_at_298_K_J_mol_K": -230.5, "parting": ["Mo–N 2.21 Å, order 0.46", "Si–I 2.65 Å, order 0.68"], "forming": ["Mo–I 2.86 Å, order 0.54", "Si–N 1.89 Å, order 0.74"], "charge_on_the_first_reactants_atoms_e": 0.21, "structure_Å": "Mo 0.00 0.00 0.00; C -0.41 -1.80 -2.32; H 0.68 -1.73 -2.27; H -0.73 -1.53 -3.35; H -0.70 -2.86 -2.16; N -1.03 -0.92 -1.34; C -2.48 -0.96 -1.42; H -2.83 -0.58 -2.40; H -2.86 -2.00 -1.32; H -2.92 -0.35 -0.63; C 1.26 1.04 -2.40; H 1.95 0.58 -3.13; H 1.39 2.14 -2.46; H 0.23 0.81 -2.70; N 1.54 0.56 -1.04; C 2.90 0.94 -0.68; H 3.25 0.37 0.19; H 2.99 2.02 -0.45; H 3.58 0.72 -1.53; C 1.12 -2.60 1.03; H 1.13 -2.89 -0.03; H 2.04 -2.04 1.26; H 1.11 -3.53 1.64; N -0.06 -1.77 1.33; C -1.27 -2.58 1.08; H -1.32 -3.43 1.78; H -2.17 -1.96 1.21; H -1.26 -2.97 0.05; C -1.80 2.16 -0.78; H -1.38 3.17 -0.96; H -2.88 2.28 -0.60; H -1.67 1.57 -1.70; N -1.15 1.51 0.36; C -1.27 2.37 1.53; H -0.63 3.28 1.45; H -1.00 1.84 2.44; H -2.32 2.71 1.63; I 1.20 -1.33 5.31; Si -0.10 -1.31 3.16; H -1.27 -0.41 3.28; H -0.58 -2.68 3.49; I 1.52 0.62 2.34"}]}], "rates": {"°C": [100, 200, 300, 400], "log10_rate_constant_cm3_per_molecule_and_s": {"ωB97M-V": [-19.4, -19.0, -18.6, -18.3], "PW6B95-D3(BJ)": [-18.1, -17.9, -17.7, -17.5], "PBE0-D3(BJ)": [-19.9, -19.3, -18.9, -18.5], "r²SCAN-D4": [-21.3, -20.4, -19.8, -19.3], "range": [3.2, 2.5, 2.1, 1.8]}, "ωB97M-V_log10_chance_per_collision": [-9.7, -9.3, -9.0, -8.7], "ωB97M-V_limited_at_300_°C_by": "a saddle", "ωB97M-V_tunnelling_factor_at_the_highest_saddle": [1.0, 1.0, 1.0, 1.0]}, "doubts": ["Some of these results are doubtful; see the notes after them."], "notes_on_the_results": {"doubts": ["On the potential the singlet saddle's descent towards the products stops in a strained form, about 25 kJ/mol over them. The way between the two wasn't sought, so the barrier may be higher.", "A stage of the singlet path has no saddle in DFT, and its rate takes that stage to be no bottleneck.", "Its highest saddle lies below the free reactants in electronic energy, where transition-state theory overstates the rate. No barrier was sought on the way into the complex before it."]}, "run_times": ["search over shapes, conformers and spins, with the learned potential OrbMol-v2, 2 runs (29 to 37 atoms): 198 to 236 s each on 16 vCPUs (AMD EPYC).", "ωB97X-D3(BJ) relaxations and vibrations, and single points in four functionals, in PySCF, 2 runs (29 to 37 atoms): 7,589 to 9,004 s each on 16 vCPUs (AMD EPYC).", "search over shapes, conformers and spins, with the learned potential OrbMol-v2, 2 runs (5 to 13 atoms): 13 to 38 s each on 4 vCPUs (AMD EPYC).", "ωB97X-D3(BJ) relaxations and vibrations, and single points in four functionals, in PySCF (5 atoms): 118 s on 4 vCPUs (AMD EPYC).", "ωB97X-D3(BJ) relaxations and vibrations, and single points in four functionals, in PySCF (13 atoms): 322 s on 8 vCPUs (AMD EPYC).", "search for a reaction's path, with the learned potential OrbMol-v2, 2 runs (42 atoms): 3,480 to 8,912 s each on 16 vCPUs (AMD EPYC).", "ωB97X-D3(BJ) saddle search and vibrations, and single points in four functionals, in PySCF, 2 runs (42 atoms): 20,824 to 30,358 s each on 32 vCPUs (AMD EPYC, Intel Xeon).", "ωB97X-D3(BJ) relaxation of a complex, its vibrations, and single points in four functionals, in PySCF, 2 runs (42 atoms): 17,985 to 30,842 s each on 32 vCPUs (AMD EPYC).", "ωB97X-V relaxation of a complex, its vibrations, and single points in four functionals, in PySCF, 2 runs (42 atoms): 29,177 to 33,986 s each on 32 vCPUs (AMD EPYC)."]}